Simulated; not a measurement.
{"formula": "Sr7Al4Si9", "space_group": "Fmm2", "property": "Bader charges", "method": {"name": "r²SCAN, with Bader's analysis of the density", "program": "our DFT code", "known_error": "In our tests on over 100 crystals, our DFT code's and VASP's mean charges of an element differed by 0.01 e in the median, and by about 0.3 e at most, in perchlorates, where our DFT code's match a calculation with all the electrons."}, "notes": ["Sites are numbered by element in the order of the structure's list, and are given only where an element's atoms differ by 0.05 e or more.", "A Bader charge is not an oxidation state: in a salt it's usually smaller, and in an alloy it also counts how the atoms share the space.", "Our own script averages the atoms' charges, and gives any maximum of the density on a bond between two like atoms of a non-metal or metalloid to those atoms.", "Electrons between the atoms, as in an electride, count as an atom's unless the density has a maximum there."], "structure": {"cell": {"a": 9.813, "b": 24.914, "c": 8.251}, "sites": [["Sr", "4a", 0, 0, 0], ["Sr", "8b", 0.25, 0.25, 0.0713], ["Sr", "16e", 0.2238, 0.1016, 0.3289], ["Al", "8c", 0, 0.0626, 0.6292], ["Al", "8c", 0, 0.2011, 0.8268], ["Si", "4a", 0, 0, 0.3903], ["Si", "8c", 0, 0.1446, 0.0671], ["Si", "8c", 0, 0.1573, 0.5677], ["Si", "8c", 0, 0.2013, 0.31], ["Si", "8d", 0.1925, 0, 0.5962]], "relaxed_in": "r²SCAN", "starting_structure": "a guess, made by putting other elements into a known structure and scaling its cell"}, "values": {"mean_charges_e": {"Sr": 1.35, "Al": 1.32, "Si": -1.64}, "charges_of_unlike_sites_e": {"Si1": -1.26, "Si2": -1.62, "Si3": -1.95, "Si4": -1.37, "Si5": -1.8}, "mean_basin_volumes_Å3": {"Sr": 20.6, "Al": 13.5, "Si": 34.0}}, "ground_state": {"method": "r²SCAN", "program": "our DFT code", "energy_above_hull_meV_per_atom": 22, "magnetic_order": "none"}, "run_times": {"this_property": ["Our DFT code, r²SCAN single point with Bader charges (20 atoms, 189 k-points): 25 s on 16 vCPUs (AMD EPYC)."]}}